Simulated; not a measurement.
{"series": "Ta at the Σ5 (210)[001] symmetric tilt boundary of bcc metals", "what_changes": "the host", "about": "These values are gathered from the members' own records, and the series may have further members that aren't given here. A pair of members is compared in the methods that have both. The methods disagree on it if two put it in opposite orders, each by more than any stated margin, and it's otherwise too close to tell if one is within that margin. Signs are counted likewise. A percentage is null where the mean size is within the margin. Agreement between methods doesn't show that they're right.", "quantities": [{"quantity": "segregation energy, in eV: the guest's lowest form at the boundary less its lowest in the bulk, so negative where it's bound", "methods_and_checks": ["r²SCAN relaxations, from a learned potential's search, with the other methods as single points on those structures, scaled to their own lattices. They're at 0 K, with one guest in a small periodic cell. In our tests on 14 cases in metals, twice the area moved the lowest segregation energy by 0.04 eV on average (6% of the mean size, and at most 0.20 eV), and the change in the work of separation by 0.05 eV on average (5% of the mean size, and at most 0.39 eV). Harder searches on other potentials found a form over 0.05 eV lower, in the bulk or at the boundary, in none of 40 random cases, and on the faces in 1 of 40. This sort missed its lab check, of segregation energies in metals. Differences between guests' enthalpies in one metal were off by 0.43 eV, or 139% of their measured size. The median of three of our higher-energy boundaries stood for a polycrystal. Ours is the lowest site's energy at 0 K, while a measurement is made hot, and averages over many sites."], "members": [{"member": "Mo", "r²SCAN": -0.13, "PBEsol": -0.13, "RPBE": -0.13}, {"member": "W", "r²SCAN": -0.34, "PBEsol": -0.28, "RPBE": -0.3}], "agreement": {"margin": 0.05, "all methods": {"on_each_member's_sign": {"agree": 2, "disagree": 0}, "on_each_pair's_order": {"agree": 1, "disagree": 0}}, "PBEsol against r²SCAN": {"on_each_member's_sign": {"agree": 2, "disagree": 0}, "on_each_pair's_order": {"agree": 1, "disagree": 0}, "mean_difference": 0.03, "mean_absolute_difference_as_percent_of_the_mean_size": 12.8, "mean_absolute_difference_in_changes_between_members_as_percent_of_their_mean_size": 28.6}, "RPBE against r²SCAN": {"on_each_member's_sign": {"agree": 2, "disagree": 0}, "on_each_pair's_order": {"agree": 1, "disagree": 0}, "mean_difference": 0.02, "mean_absolute_difference_as_percent_of_the_mean_size": 8.5, "mean_absolute_difference_in_changes_between_members_as_percent_of_their_mean_size": 19.0}}}, {"quantity": "change in the ideal work of separation, in eV for each guest, when the boundary is parted into two free faces, with the guest in its lowest form on or just under either face", "methods_and_checks": ["r²SCAN relaxations, from a learned potential's search, with the other methods as single points on those structures, scaled to their own lattices. They're at 0 K, with one guest in a small periodic cell. In our tests on 14 cases in metals, twice the area moved the lowest segregation energy by 0.04 eV on average (6% of the mean size, and at most 0.20 eV), and the change in the work of separation by 0.05 eV on average (5% of the mean size, and at most 0.39 eV). Harder searches on other potentials found a form over 0.05 eV lower, in the bulk or at the boundary, in none of 40 random cases, and on the faces in 1 of 40. This sort passed its lab check, of the sign of a guest's effect on cohesion in metals. Most of those measurements are loose, and the size of the change is unchecked."], "members": [{"member": "Mo", "r²SCAN": 0.11, "PBEsol": 0.12, "RPBE": 0.12}, {"member": "W", "r²SCAN": 0.01, "PBEsol": -0.03, "RPBE": 0.03}], "agreement": {"margin": 0.05, "all methods": {"on_each_member's_sign": {"agree": 1, "disagree": 0, "too_close_to_tell": 1}, "on_each_pair's_order": {"agree": 1, "disagree": 0}}, "PBEsol against r²SCAN": {"on_each_member's_sign": {"agree": 1, "disagree": 0, "too_close_to_tell": 1}, "on_each_pair's_order": {"agree": 1, "disagree": 0}, "mean_difference": -0.015, "mean_absolute_difference_as_percent_of_the_mean_size": 41.7, "mean_absolute_difference_in_changes_between_members_as_percent_of_their_mean_size": 50.0}, "RPBE against r²SCAN": {"on_each_member's_sign": {"agree": 1, "disagree": 0, "too_close_to_tell": 1}, "on_each_pair's_order": {"agree": 1, "disagree": 0}, "mean_difference": 0.015, "mean_absolute_difference_as_percent_of_the_mean_size": 25.0, "mean_absolute_difference_in_changes_between_members_as_percent_of_their_mean_size": 10.0}}}]}